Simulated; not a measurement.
{"reaction": "SiCl4 + HCOOH → SiCl3OCHO + HCl", "what": "Protolysis in the gas: the HCOO of HCOOH takes the place of Cl on Si, and that leaves with its H.", "about": "One reaction of two uncharged molecules in the gas. The first is a precursor for atomic layer or chemical vapour deposition, a fragment of one or the product of its earlier exchanges, and the other a co-reactant, etchant, by-product or radical that it may meet. Such reactions run where doses overlap, and are only analogues of those on a surface. The reaction was listed by rule, so the same pair may react faster in another way, and its molecules may never have been made. Each is taken as a monomer, though some, such as BH3 and many of Al's, dimerise. Formulas show which atoms are joined, and no multiple bonds.", "method": {"program": "PySCF 2.15.1, in Gaussian basis sets with density fitting. Elements beyond Kr have scalar-relativistic core potentials, and lighter ones no relativity.", "search": "The learned potential OrbMol-v2 searched each molecule's shapes, conformers and spins. It sought the path from random guesses with the bonds half made, and by drawing the free molecules together, and followed each saddle down on both sides. Isomers of one complex are taken to interconvert freely.", "structures": "The lowest few forms of each molecule and the lowest path's saddles were relaxed in ωB97X-D3(BJ), in def2-TZVP with def2-SVP on C and H. So were that path's intermediates, and the reactants' complex and the deepest one where the potential binds them by over 34 kJ/mol, in one whole spin. That functional also gave the harmonic vibrations (by finite differences), the dipoles, the Mayer bond orders and the Hirshfeld charges, whose free atoms are spherical, spin-restricted Hartree–Fock ones.", "energies": "Single points on those structures in def2-TZVPD, with no counterpoise correction. ωB97M-V is the main method, and each molecule has the spin that is lowest in it. Open shells are unrestricted, and so is a singlet saddle, pair's complex or molecule with a partly filled d shell, where ωB97X-D3(BJ) finds that lower. Those states were tested for stability only in that functional, from which the others start. The d⁰ molecules of Cr, Ru and Os were tested too, unless a doubt says otherwise, but are taken as open shells only where all four functionals prefer that by 8 kJ/mol or more, since exact exchange favours it. Other singlet molecules are restricted and untested. r²SCAN has no exact exchange, and usually puts barriers too low. Spin–orbit coupling is left out, but for the levels of free O, OH and halogen atoms, which are from separate first-order PBE0 runs in our DFT code.", "CCSD(T)": "On restricted Hartree–Fock orbitals with a frozen core, in def2-TZVPP, plus MP2's change on going to def2-QZVPP. It isn't extrapolated to a complete basis. Transition metals' outer s and p shells, and the d shells of Ga to Br and In to I, are correlated in these valence bases with no counterpoise correction, which overbinds their saddles and complexes (by up to 26 kJ/mol, or 39%, in a few tests in MP2).", "thermal_terms": "Ideal gases at 1 bar, of rigid rotors with unscaled harmonic vibrations, each in one conformer. The entropy of modes under about 100 cm⁻¹ is damped by Grimme's formula. All the methods share these terms.", "rates": "Transition-state theory from the free reactants over each saddle, with Eckart's tunnelling. That is in series with their meeting, as hard spheres 5 Å across, and with the products' parting, by detailed balance with such a meeting (or for a single product, with its falling apart at kT/h). They're forward rates, in the limit of high pressure, with any complex in a steady state. An error of 10 kJ/mol changes one eightfold at 300 °C. The shared entropies' error can be tenfold too, and isn't in the spread."}, "known_errors": ["Against measurements on small molecules, ωB97M-V missed three of our five marks. Its reaction enthalpies are off by 7 kJ/mol on average (8%) in 27 cases with no transition metal, which passed, and by 20 (24%) in 14 with one, which missed. Its 16 rates of abstraction are off threefold on average, which passed. Its 12 other rates are off twentyfold, and their changes between like cases by 106%, which missed. The worst are its only two of transition metals: Ti(NMe2)4 with NH3 is ten million times too slow, for no known reason, and Fe(CO)4 with H2, which changes spin, 20,000 times too fast. Its 20 activation energies are off by 7 kJ/mol (42%), which missed. In that order CCSD(T), which lacks that Ti case, is off by 6%, 16%, elevenfold, eightfold and 21%. Four more cases have no calculated rate. Nearly all the rates are of silanes and germanes, and none is of Mo, W, Ru, Rh or Ir, nor of an exchange between centres, a silylation, an addition to an oxo or a transfer of O.", "In 47 random cases with a rate, most of them small, a separate search from other random starts gave one over ten times higher in 1 (2%), by 300,000 times, and over ten times lower in 2.", "DFT refines only the potential's lowest saddle for a stage, unless that fails. "], "molecules": {"SiCl4": {"spin": "singlet", "reacting_bonds": ["Si–Cl 2.02 Å, order 1.25"], "charges_e": ["Si +0.34"], "dipole_D": 0.01, "symmetry_number": 12}, "HCOOH": {"spin": "singlet", "reacting_bonds": ["H–O 0.97 Å, order 0.95"], "dipole_D": 1.52, "symmetry_number": 1}, "SiCl3OCHO": {"spin": "singlet", "reacting_bonds": ["Si–O 1.66 Å, order 1.09; summed over that group's 2 donor atoms, 1.15"], "charges_e": ["Si +0.41"], "dipole_D": 1.66, "symmetry_number": 1}, "HCl": {"spin": "singlet", "reacting_bonds": ["H–Cl 1.28 Å, order 0.99"], "dipole_D": 1.26, "symmetry_number": 1}}, "reaction_enthalpy_at_298_K_kJ_mol": {"ωB97M-V": 1.3, "PW6B95-D3(BJ)": 4.8, "PBE0-D3(BJ)": 9.5, "r²SCAN-D4": 3.7, "CCSD(T)": -2.6, "range": "12.1 kJ/mol, of values near zero", "signs": "differ"}, "of_which_zero_point_kJ_mol": -11.1, "reaction_entropy_at_298_K_J_mol_K": -4.7, "ωB97M-V_reaction_free_energy_at_1_bar_kJ_mol": {"100 °C": 3.4, "200 °C": 4.2, "300 °C": 4.9, "400 °C": 5.5}, "paths": [{"whole_spin": "singlet", "tries": 192, "path": "The lowest found. A lower one may exist.", "stages": [{"saddle_between": "the reactants' complex and the products' complex, by descents in DFT", "imaginary_mode_cm-1": "214i", "enthalpy_over_the_free_reactants_at_298_K_kJ_mol": {"ωB97M-V": 74.0, "PW6B95-D3(BJ)": 75.4, "PBE0-D3(BJ)": 67.8, "r²SCAN-D4": 62.9, "CCSD(T)": 83.0, "range": "20.1 kJ/mol, 28% of their mean size", "signs": "agree"}, "of_which_zero_point_kJ_mol": -3.9, "entropy_at_298_K_J_mol_K": -166.6, "parting": ["Si–Cl 2.50 Å, order 0.56", "H–O 1.14 Å, order 0.56"], "forming": ["Si–O 1.75 Å, order 0.84", "H–Cl 1.62 Å, order 0.45"], "charge_on_the_first_reactants_atoms_e": -0.21, "structure_Å": "Cl 0.00 0.00 0.00; Si -1.72 1.07 0.11; Cl -3.22 0.71 1.44; Cl -0.93 2.77 1.02; Cl -2.70 -0.84 -1.17; O -2.22 2.00 -1.28; C -3.28 2.10 -1.98; H -3.39 3.04 -2.54; O -4.18 1.24 -2.09; H -3.77 0.26 -1.67"}]}], "rates": {"°C": [100, 200, 300, 400], "log10_rate_constant_cm3_per_molecule_and_s": {"ωB97M-V": [-25.5, -23.2, -21.7, -20.6], "PW6B95-D3(BJ)": [-25.7, -23.4, -21.8, -20.7], "PBE0-D3(BJ)": [-24.7, -22.5, -21.1, -20.1], "r²SCAN-D4": [-24.0, -22.0, -20.7, -19.7], "CCSD(T)": [-26.8, -24.2, -22.5, -21.3], "range": [2.8, 2.2, 1.8, 1.6]}, "ωB97M-V_log10_chance_per_collision": [-16.1, -13.8, -12.3, -11.3], "ωB97M-V_limited_at_300_°C_by": "a saddle", "ωB97M-V_tunnelling_factor_at_the_highest_saddle": [1.0, 1.0, 1.0, 1.0]}, "run_times": ["search over shapes, conformers and spins, with the learned potential OrbMol-v2, 4 runs (2 to 8 atoms): 10 to 27 s each on 4 vCPUs (AMD EPYC, Intel Xeon).", "ωB97X-D3(BJ) relaxations and vibrations, and single points in four functionals, in PySCF, 2 runs (5 to 8 atoms): 105 to 401 s each on 8 vCPUs (AMD EPYC, Intel Xeon).", "ωB97X-D3(BJ) relaxations and vibrations, and single points in four functionals, in PySCF, 2 runs (2 to 5 atoms): 8 to 63 s each on 4 vCPUs (AMD EPYC).", "search for a reaction's path, with the learned potential OrbMol-v2, 2 runs (10 atoms): 217 to 349 s each on 16 vCPUs (AMD EPYC, Intel Xeon).", "ωB97X-D3(BJ) saddle search and vibrations, and single points in four functionals, in PySCF (10 atoms): 2,109 s on 8 vCPUs (Intel Xeon).", "CCSD(T) in a triple-zeta basis, and MP2 in that and a quadruple-zeta one, in PySCF, 2 runs (8 to 10 atoms): 645 to 1,204 s each on 16 vCPUs (AMD EPYC).", "CCSD(T) in a triple-zeta basis, and MP2 in that and a quadruple-zeta one, in PySCF (5 atoms): 164 s on 8 vCPUs (AMD EPYC).", "CCSD(T) in a triple-zeta basis, and MP2 in that and a quadruple-zeta one, in PySCF, 2 runs (2 to 5 atoms): 4 to 26 s each on 4 vCPUs (AMD EPYC)."]}